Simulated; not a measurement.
{"formula": "Sn(SO3)2", "space_group": "P2_1/c", "property": "dielectric response", "method": {"name": "r²SCAN perturbation theory, at 0 K", "program": "dft", "known_error": "In our tests against measurements, in r²SCAN, electronic permittivities of main-group and closed-shell compounds were typically 4% too high (65 crystals), and static ones under 20 were 4% off (85, mostly measured at room temperature)."}, "notes": ["The indices and the reflectance, at normal incidence, hold well below the gap and above the vibrations, and the polarisability is by Clausius and Mossotti's relation. A single permittivity is a mean over directions, and the single index and the reflectance follow from the mean electronic permittivity. The principal indices are listed lowest first, and the birefringence is their spread.", "Tensors have x along a and y in the plane of a and b, and a Born tensor is that of the atom at its site's listed position, with a row for each direction of the field. An element's sites are numbered in the structure's order.", "The listed frequencies are harmonic, at Γ and transverse, with each degenerate set given once. Stability away from Γ wasn't calculated.", "The values leave out spin–orbit coupling.", "The remaining notes are on the crystal's structure and ground state.", "The gap in r²SCAN is typically 20 to 30% too narrow, by our tests."], "caution": "Some of these results are doubtful; see the notes after them.", "values": {"static_permittivity": 7.46, "electronic_permittivity": 3.05, "ionic_permittivity": 4.41, "refractive_index": 1.75, "principal_refractive_indices": [1.672, 1.774, 1.788], "birefringence": 0.116, "reflectance_below_the_gap": 0.074, "electronic_polarisability_Å3_per_formula_unit": 12.5, "static_permittivity_tensor": [[8.1, 0, 0.7], [0, 9.06, 0], [0.7, 0, 5.22]], "electronic_permittivity_tensor": [[3.17, 0, 0.09], [0, 3.15, 0], [0.09, 0, 2.82]], "born_charges_e": [{"site": "Sn", "mean": 4.68, "tensor": [[5.02, -0.24, -0.3], [0.53, 4.83, 0.21], [0.63, 0.09, 4.19]]}, {"site": "S", "mean": 2.73, "tensor": [[2.81, 0.36, 1.06], [0.19, 3.34, -0.57], [0.2, -1.12, 2.03]]}, {"site": "O1", "mean": -1.69, "tensor": [[-2.44, -0.77, 0.65], [-1.14, -1.42, 0.55], [0.49, 0.36, -1.21]]}, {"site": "O2", "mean": -1.73, "tensor": [[-0.92, -0.32, -0.05], [-0.7, -3.27, -0.26], [-0.33, -1.28, -1.0]]}, {"site": "O3", "mean": -1.64, "tensor": [[-1.95, -0.38, -1.51], [-0.5, -1.07, -0.65], [-0.68, -0.23, -1.92]]}], "infrared_active_frequencies_cm-1": [38, 119, 124, 151, 157, 159, 183, 193, 205, 226, 228, 326, 335, 404, 415, 471, 472, 502, 507, 662, 670, 847, 862, 891, 926, 989, 991], "permittivity_that_each_adds": [0.29, 0.03, 0.11, 0.02, 0.53, 0.37, 0.94, 0.09, 0.42, 0.05, 0.0, 0.18, 0.03, 0.14, 0.2, 0.01, 0.0, 0.0, 0.0, 0.07, 0.05, 0.34, 0.24, 0.15, 0.12, 0.04, 0.0], "other_optical_frequencies_cm-1": [23, 61, 104, 145, 176, 183, 209, 212, 284, 306, 365, 393, 455, 462, 491, 494, 650, 678, 801, 831, 846, 982, 1007, 1042], "highest_polar_longitudinal_frequency_cm-1": 1048}, "structure": {"cell": {"a": 4.734, "b": 8.421, "c": 7.083, "beta": 114}, "sites": [["Sn", "2a", 0, 0, 0], ["S", "4e", 0.3432, 0.1589, 0.7092], ["O", "4e", 0.0859, 0.0769, 0.7522], ["O", "4e", 0.2746, 0.1619, 0.2107], ["O", "4e", 0.3693, 0.6511, 0.581]], "relaxed_in": "r²SCAN", "starting_structure": "a guess, made by putting other elements into another crystal's structure, and relaxing or resizing it with learned potentials"}, "ground_state": {"method": "r²SCAN", "program": "dft", "energy_above_hull_meV_per_atom": 53, "magnetic_order": "none"}, "notes_on_the_results": {"notes": ["Of the 4.41 that the ions add to the mean permittivity, 0.94 comes from the vibration at 183 cm⁻¹ (kinetic energy 58% O and 34% Sn), 0.53 from that at 157 cm⁻¹ (49% O, 29% Sn and 22% S) and 0.42 from that at 205 cm⁻¹ (60% O, 25% Sn and 14% S). The lowest vibration that adds 0.1 or more is at 38 cm⁻¹ (51% O, 38% Sn and 12% S), and adds 0.29. The polar vibrations' mean frequency, weighted by what each adds and taken over inverse squares, is 123 cm⁻¹.", "The lowest optical vibration's kinetic energy is 98% O, and the highest one's 68% O and 32% S.", "The lowest vibration at Γ, at 23 cm⁻¹, is too near zero to tell whether the crystal would distort.", "The structure's symmetry forbids piezoelectricity."]}, "run_times": {"this_property": ["r²SCAN DFPT Γ-point phonons, permittivity and Born charges with their ground state (18 atoms, 40 k-points, further k-points of its own for the field's response): 29 s on 16 vCPUs (AMD EPYC)."]}}